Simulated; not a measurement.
{"subject": "Segregation of N to the Σ11 (332)[1-10] symmetric tilt boundary of Mo (bcc)", "series": ["Guests at the Σ11 (332)[1-10] symmetric tilt boundary of Mo (bcc), in which the guest changes", "N at the grain boundaries of Mo (bcc), in which the boundary changes", "N at the Σ11 (332)[1-10] symmetric tilt boundary of bcc metals, in which the host changes"], "method": "Plane-wave PAW r²SCAN, at a cutoff of 510 eV, with no spin–orbit coupling, zero-point energy or entropy. The periodic cell has 152 sites and one guest for every 0.93 nm² of the boundary, 10.3 Å from its images. Its size is fixed, and its second boundary, whose atoms are held, is 13.0 Å away. The learned potential PET-MAD proposed forms at the boundary from 54 starts. r²SCAN relaxed 7 of those forms, mostly the likeliest to be lowest. The perfect crystal, in a cell of 128 sites, was searched likewise. The starts had the guest both on sites and in holes, and an atom that it replaces goes to the perfect crystal. A guest beside a vacancy wasn't tried, and a large one may lie lower there. Relaxations ran to 0.015 eV/Å, looser than the program's default, on 4 k-points with a Gaussian smearing of 0.25 eV. Each energy is a single point on 24 k-points, at a smearing of 0.15 eV, with a search for lower electronic states, extrapolated to no smearing. In those the program solves a few k-points and interpolates to the rest, which isn't its default, and the search's trials take a coarser mesh. The other cells' meshes are about as dense. The other methods are such single points on r²SCAN's lowest structures, scaled to their own volume of Mo: PBEsol (480 eV, lengths × 0.9932) and RPBE (480 eV, lengths × 1.008). Neighbours are an element's atoms up to 1.25 times as far as its nearest. A segregation energy is a form's energy less that of the guest's lowest form in the perfect crystal, so a negative one means that the boundary binds it. Whether the guest would dissolve or precipitate isn't tested.", "known_errors": "In our tests on 14 cases in metals, twice the area moved the lowest segregation energy by 0.04 eV on average (6% of the mean size, and at most 0.20 eV), and the change in the work of separation by 0.05 eV on average (5% of the mean size, and at most 0.39 eV). Harder searches on other potentials found a form over 0.05 eV lower, in the bulk or at the boundary, in none of 40 random cases, and on the faces in 1 of 40.", "lab_check": "This sort missed its lab check, of segregation energies in metals. Differences between guests' enthalpies in one metal were off by 0.43 eV, or 139% of their measured size. The median of three of our higher-energy boundaries stood for a polycrystal. Ours is the lowest site's energy at 0 K, while a measurement is made hot, and averages over many sites.", "clean_boundary": {"method": "r²SCAN", "crystal": "bcc", "sigma": 11, "disorientation_deg": 50.48, "energy_J_m2": 1.934, "excess_volume_A": 0.22, "work_of_separation_J_m2": 4.58, "roomiest_hole_radius_A": 2.0, "roomiest_hole_radius_in_the_bulk_A": 1.76, "repeat_in_coincidence_cells": 1, "found_by": "A search of 5,443 trials on interatomic potentials, ranked by the learned PET-MAD, varied the grains' slide, the boundary's number of atoms and its repeat, at the crystal's composition. r²SCAN relaxed the lowest candidates, and this is the lowest of those that ended soundly, or the simplest that ties with it. Another form lies within 3% of its energy."}, "in_the_perfect_crystal": [{"form": "interstitial", "r²SCAN": {"nearest_site_of_the_clean_cell_A": 1.58, "guest_to_neighbours_A": {"Mo": [1.93, 1.93, 2.19, 2.19, 2.19, 2.19]}, "guest_Voronoi_volume_A3": 9.2, "largest_move_of_the_host_A": 0.35, "guest_Bader_charge_e": -1.54}}, {"form": "in place of Mo", "r²SCAN": {"site_without_the_guest": {"neighbours": "14 Mo at a mean 2.91 Å", "Voronoi_volume_A3": 15.6}, "guest_off_that_site_A": 1.37, "guest_to_neighbours_A": {"Mo": [2.03, 2.12, 2.12, 2.12, 2.12]}, "guest_Voronoi_volume_A3": 12.8, "largest_move_of_the_host_A": 0.25, "guest_Bader_charge_e": -1.41, "above_the_lowest_eV": 1.05}}], "at_the_boundary": [{"form": "interstitial, 0.7 Å from the plane", "such_places_per_nm2": 17.18, "r²SCAN": {"nearest_site_of_the_clean_cell_A": 1.89, "guest_to_neighbours_A": {"Mo": [2.07, 2.08, 2.11, 2.11, 2.16, 2.16]}, "guest_Voronoi_volume_A3": 9.9, "largest_move_of_the_host_A": 0.19, "guest_Bader_charge_e": -1.53, "segregation_energy_eV": -2.26}}, {"form": "interstitial, 0.7 Å from the plane", "such_places_per_nm2": 8.59, "r²SCAN": {"nearest_site_of_the_clean_cell_A": 1.56, "guest_to_neighbours_A": {"Mo": [1.99, 2.04, 2.04, 2.07, 2.07]}, "guest_Voronoi_volume_A3": 10.8, "largest_move_of_the_host_A": 0.47, "guest_Bader_charge_e": -1.45, "segregation_energy_eV": -2.24}}, {"form": "interstitial, 2.0 Å from the plane", "such_places_per_nm2": 8.59, "r²SCAN": {"nearest_site_of_the_clean_cell_A": 1.49, "guest_to_neighbours_A": {"Mo": [2.0, 2.03, 2.05, 2.08, 2.08]}, "guest_Voronoi_volume_A3": 10.9, "largest_move_of_the_host_A": 0.7, "guest_Bader_charge_e": -1.45, "segregation_energy_eV": -1.98}}, {"form": "interstitial, 2.0 Å from the plane", "such_places_per_nm2": 17.18, "r²SCAN": {"nearest_site_of_the_clean_cell_A": 1.47, "guest_to_neighbours_A": {"Mo": [2.06, 2.07, 2.12, 2.12, 2.13, 2.18]}, "guest_Voronoi_volume_A3": 9.8, "largest_move_of_the_host_A": 0.7, "guest_Bader_charge_e": -1.53, "segregation_energy_eV": -1.98}}, {"form": "interstitial, 3.3 Å from the plane", "such_places_per_nm2": 17.18, "r²SCAN": {"nearest_site_of_the_clean_cell_A": 1.36, "guest_to_neighbours_A": {"Mo": [2.06, 2.06, 2.12, 2.13, 2.16, 2.21]}, "guest_Voronoi_volume_A3": 10.0, "largest_move_of_the_host_A": 0.98, "guest_Bader_charge_e": -1.52, "segregation_energy_eV": -1.47}}, {"form": "interstitial, 3.2 Å from the plane", "such_places_per_nm2": 8.59, "r²SCAN": {"nearest_site_of_the_clean_cell_A": 1.21, "guest_to_neighbours_A": {"Mo": [2.04, 2.05, 2.05, 2.1, 2.1]}, "guest_Voronoi_volume_A3": 11.1, "largest_move_of_the_host_A": 0.91, "guest_Bader_charge_e": -1.45, "segregation_energy_eV": -1.32}}], "lowest_form": {"segregation_energy_eV": {"r²SCAN": -2.26, "PBEsol": -2.26, "RPBE": -2.09}, "agreement": "The methods agree on the sign. In r²SCAN, PBEsol and RPBE the boundary binds the guest. They span 0.17 eV, or 8% of the largest."}, "cohesion": {"method": "The cell is parted at the weakest cut that was found for the clean boundary (others may be as weak) by 13 Å of vacuum, with a dipole correction, and relaxed. The change in the work of separation is the guest's energy on the faces less that in its lowest form at the boundary (Rice and Wang's measure), so a positive one strengthens it and a negative one embrittles it. This is ideal brittle parting, with no plasticity, and it matters only as far as the guest gathers there. r²SCAN relaxed 4 of the potential's forms on the faces.", "lab_check": "This sort passed its lab check, of the sign of a guest's effect on cohesion in metals. Most of those measurements are loose, and the size of the change is unchecked.", "with_the_guest_in_its_lowest_form_on_or_just_under_either_face": {"form": "in place of Mo, 0.3 Å beneath the outermost plane of a face, though open to the vacuum", "r²SCAN": {"site_without_the_guest": {"neighbours": "7 Mo at a mean 2.78 Å"}, "guest_off_that_site_A": 1.26, "guest_to_neighbours_A": {"Mo": [2.01, 2.09, 2.09, 2.14]}, "largest_move_of_the_host_A": 0.22, "guest_Bader_charge_e": -1.39, "change_in_work_function_eV": -0.05, "segregation_energy_eV": -2.4}, "change_in_work_of_separation_eV_per_guest": {"r²SCAN": -0.14, "PBEsol": -0.08, "RPBE": -0.3}, "at_this_coverage": {"r²SCAN": {"J_m2": -0.02, "percent_of_the_clean_work": -0.5}}, "agreement": "The methods agree on the sign. In r²SCAN, PBEsol and RPBE it lowers the work of separation of the boundary. They span 0.22 eV, or 73% of the largest."}, "with_the_guest_left_where_that_cut_finds_it": {"form": "added, 0.6 Å beyond the outermost plane of a face", "r²SCAN": {"guest_to_neighbours_A": {"Mo": [1.93, 2.0, 2.02]}, "largest_move_of_the_host_A": 0.19, "guest_Bader_charge_e": -1.29, "change_in_work_function_eV": 0.07, "segregation_energy_eV": -2.15}, "change_in_work_of_separation_eV_per_guest": {"r²SCAN": 0.12, "PBEsol": 0.25, "RPBE": -0.06}, "at_this_coverage": {"r²SCAN": {"J_m2": 0.02, "percent_of_the_clean_work": 0.5}}, "agreement": "The methods disagree on the sign. In RPBE it lowers the work of this parting, which isn't the easiest. In r²SCAN and PBEsol it raises the work of this parting, which isn't the easiest. They span 0.31 eV, or 124% of the largest."}}, "structure": {"about": "The lowest form at the boundary, relaxed in r²SCAN, in Å, from the guest outwards. The boundary is normal to z.", "cell": [[8.912, 5.225, 0.0], [-8.912, 5.225, 0.0], [0.0, 0.0, 25.967]], "atoms": "N 0.00 0.00 0.00; Mo 0.92 0.60 -1.76; Mo -1.50 -0.66 1.28; Mo 0.87 0.81 1.74; Mo -1.38 -0.85 -1.35; Mo 0.88 -1.95 0.28; Mo -1.26 1.76 -0.04; Mo 0.91 3.29 0.29; Mo 3.16 -0.60 1.19; Mo 3.14 -0.82 -1.35; Mo -1.36 2.04 -2.57; Mo 3.08 1.78 -0.03; Mo 0.86 -1.54 3.11; Mo -1.36 2.28 2.47; Mo -1.36 -3.44 -0.03; Mo 0.88 -1.76 -3.17; Mo -3.57 0.60 -1.68; Mo -1.36 -0.10 3.83; Mo -3.59 0.85 1.76; Mo -1.35 -0.32 -3.86; Mo -1.37 -2.97 2.48; Mo -3.60 -2.05 0.26; Mo -1.34 -3.19 -2.57; Mo 3.14 2.05 -2.56; Mo 3.09 2.28 2.47; Mo 0.89 1.10 -4.50; Mo 0.87 1.32 4.46; Mo 0.89 3.46 -3.15; Mo -1.34 4.39 -1.34; Mo 0.87 -4.38 1.76; Mo 0.87 3.68 3.10; Mo 3.09 -0.10 3.81; Mo 3.09 -2.94 2.46; Mo 3.12 -0.31 -3.86; Mo 0.88 -4.62 -1.63; Mo -3.62 -1.54 3.14; Mo -3.57 -1.76 -3.16; Mo 3.11 -3.18 -2.57; Mo 5.35 0.59 -1.66; Mo 5.33 0.84 1.76; Mo 5.35 -2.06 0.26; Mo -3.57 1.09 -4.49; Mo -1.36 -2.48 5.14; Mo -3.59 1.32 4.46; Mo -1.35 2.53 -5.19; Mo -5.81 -0.58 1.18; Mo 0.87 -1.05 5.81; Mo -1.36 2.75 5.14; Mo 0.87 -3.91 4.46; Mo -5.79 -0.81 -1.34; Mo -1.34 -2.70 -5.19; Mo 0.88 -1.28 -5.84; Mo -5.81 1.79 -0.05; Mo 0.88 -4.14 -4.48; Mo 5.33 -1.53 3.11; Mo 5.34 -1.76 -3.16; Mo 3.09 -2.47 5.13; Mo 3.11 2.52 -5.19; Mo 3.09 2.75 5.14; Mo 3.11 -2.70 -5.19; Mo -1.36 0.38 6.49; Mo -1.35 0.15 -6.52; Mo -3.60 -1.05 5.82; Mo -5.82 -0.10 3.81; Mo -5.80 -0.31 -3.84; Mo -3.58 -1.28 -5.84; Mo 5.35 1.09 -4.49; Mo 5.32 1.32 4.47; Mo 0.88 3.95 -5.84; Mo 3.10 0.38 6.48; Mo 0.87 4.18 5.81; Mo 3.11 0.15 -6.52; Mo 0.88 1.57 -7.19; Mo 0.87 1.81 7.16; Mo 7.56 -0.60 1.17; Mo 5.32 -1.05 5.81; Mo 0.87 -3.42 7.16; Mo 5.34 -1.28 -5.84; Mo 0.88 -3.65 -7.19; Mo -1.36 -1.99 7.81; Mo -3.58 1.57 -7.19; Mo -3.59 1.81 7.16; Mo -1.35 -2.23 -7.86; Mo 7.55 -0.11 3.81; Mo 7.57 -0.32 -3.85; Mo -1.35 3.00 -7.86; Mo -1.36 3.23 7.81; Mo 0.87 -0.56 8.51; Mo 0.88 -0.80 -8.54; Mo 3.10 -1.99 7.81; Mo -5.82 0.38 6.48; Mo -5.80 0.15 -6.52; Mo 3.11 -2.23 -7.86; Mo 3.10 3.00 -7.86; Mo 3.09 3.23 7.81; Mo 5.33 1.57 -7.19; Mo 5.32 1.81 7.16; Mo -3.59 -0.56 8.52; Mo -1.36 0.85 9.15; Mo -3.58 -0.80 -8.54; Mo -1.36 0.62 -9.18; Mo 0.88 4.43 -8.54; Mo 3.10 0.85 9.15; Mo 3.10 0.63 -9.19; Mo 0.87 4.66 8.51; Mo 7.55 0.38 6.48; Mo 7.57 0.15 -6.52; Mo 5.33 -0.56 8.52; Mo 5.33 -0.80 -8.54; Mo 0.87 2.06 -9.89; Mo 0.87 2.29 9.85; Mo -1.36 -4.38 9.15; Mo 0.87 -2.93 9.85; Mo 0.87 -3.17 -9.89; Mo -1.36 -1.50 10.43; Mo -3.58 2.06 -9.89; Mo -3.59 2.29 9.85; Mo -1.36 -1.76 -10.53; Mo -5.82 0.85 9.15; Mo -3.59 -2.93 9.84; Mo -5.81 0.62 -9.18; Mo 3.10 -1.50 10.43; Mo 3.10 -1.76 -10.53; Mo -1.36 3.72 10.43; Mo -1.35 3.46 -10.53; Mo 0.87 -0.32 -11.22; Mo 0.87 -0.05 11.33; Mo 5.33 2.06 -9.89; Mo -3.58 -0.32 -11.22; Mo -1.36 1.36 11.64; Mo -3.59 -0.05 11.33; Mo 7.56 0.63 -9.18; Mo -1.36 1.11 -11.80; Mo -5.81 -1.50 10.43; Mo 3.10 1.36 11.64; Mo -5.81 -1.76 -10.53; Mo 3.10 1.11 -11.80; Mo -1.36 -3.86 11.64; Mo 5.33 -0.32 -11.22; Mo 5.33 -0.05 11.33; Mo -1.36 -4.12 -11.80; Mo 0.87 2.56 -12.71; Mo 0.87 -2.66 -12.71; Mo -1.36 -1.25 12.95; Mo -5.81 1.36 11.64; Mo -5.81 1.11 -11.80; Mo 3.10 -1.25 12.95; Mo -3.59 2.56 -12.71; Mo -3.58 -2.66 -12.71; Mo -1.36 3.97 12.95; Mo -8.04 -0.32 -11.22; Mo -8.04 -0.05 11.33; Mo -5.81 -1.25 12.95"}, "run_times": ["relaxations with the learned potential PET-MAD, which propose the guest's sites, 3 runs (128 to 152 atoms): 62 to 290 s each on 16 vCPUs (AMD EPYC).", "r²SCAN relaxation, 3 runs (128 to 129 atoms): 151 to 304 s each on 8 vCPUs (AMD EPYC).", "r²SCAN single point, with a search for lower electronic states, in the DFT code, 12 runs (128 to 153 atoms): 35 to 211 s each on one H200.", "PBEsol stresses of the perfect crystal, for its lattice, in the DFT code (1 atoms): 5 s on 16 vCPUs (AMD EPYC).", "PBEsol single point, with a search for lower electronic states, in the DFT code, 2 runs (128 to 129 atoms): 269 to 284 s each on 16 vCPUs (AMD EPYC).", "RPBE stresses of the perfect crystal, for its lattice, in the DFT code (1 atoms): 4 s on 16 vCPUs (AMD EPYC).", "RPBE single point, with a search for lower electronic states, in the DFT code, 2 runs (128 to 129 atoms): 164 to 181 s each on 16 vCPUs (AMD EPYC).", "r²SCAN relaxation, 14 runs (151 to 153 atoms): 341 to 1,333 s each on 16 vCPUs (AMD EPYC, Intel Xeon).", "r²SCAN single point, with a search for lower electronic states, in the DFT code (152 atoms): 1,764 s on 16 vCPUs (AMD EPYC).", "r²SCAN relaxation, 8 runs (152 to 153 atoms): 16 to 26 s each on one H200.", "PBEsol single point, with a search for lower electronic states, in the DFT code, 5 runs (152 to 153 atoms): 26 to 42 s each on one H200.", "RPBE single point, with a search for lower electronic states, in the DFT code, 5 runs (152 to 153 atoms): 26 to 47 s each on one H200."]}